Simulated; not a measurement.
{"formula": "Zn4MnS5", "space_group": "Cm", "property": "effective masses", "method": {"name": "r²SCAN without spin–orbit coupling or phonons, as the bare bands' conductivity masses, averaged over each edge's carriers at 300 K", "program": "The DFT code and BoltzTraP2 26.3.1", "known_error": "We have no test on magnets, whose masses depend strongly on the functional."}, "notes": ["A carrier's mass is the harmonic mean over directions.", "The distance to the next band is the least at one k-point, among the states within 0.1 eV of the edge.", "The masses are averaged over magnetic domains.", "The moments are held in their order, which a real crystal may have lost at 300 K. Another order, even of nearly the same energy, can halve or double a heavy mass.", "The remaining notes are on the crystal's structure and ground state.", "r²SCAN can choose the wrong magnetic order, or give one to a crystal that really has none."], "caution": "The crystal's structure or ground state is in some doubt; see the notes after the results.", "values": {"electron_mass_mₑ": 0.28, "electron_masses_by_direction_mₑ": {"along b": 0.25, "at 17° from [101]": 0.28, "at 2° from [10−1]": 0.32}, "electron_density_of_states_mass_mₑ": 0.27, "effective_density_of_conduction_states_at_300_K_per_cm3": 3.5e+18, "distance_to_the_next_conduction_band_of_its_spin_eV": 0.34, "hole_mass_mₑ": 1.2, "hole_masses_by_direction_mₑ": {"at 19° from a": 0.66, "at 19° from the normal to the ab plane": 1.4, "along b": 3.7}, "hole_density_of_states_mass_mₑ": 1.8, "effective_density_of_valence_states_at_300_K_per_cm3": 6.2e+19, "distance_to_the_next_valence_band_of_its_spin_eV": 0.01}, "structure": {"cell": {"a": 12.731, "b": 3.821, "c": 9.411, "beta": 119.36}, "sites": [["Zn", "2a", 0, 0, 0], ["Zn", "2a", 0.1998, 0, 0.7963], ["Zn", "2a", 0.403, 0, 0.606], ["Zn", "2a", 0.6042, 0, 0.4028], ["Mn", "2a", 0.8016, 0, 0.2006], ["S", "2a", 0.0068, 0, 0.2525], ["S", "2a", 0.1969, 0, 0.0427], ["S", "2a", 0.4002, 0, 0.8524], ["S", "2a", 0.6003, 0, 0.6488], ["S", "2a", 0.804, 0, 0.4582]], "relaxed_in": "r²SCAN", "starting_structure": "a guess, made by putting other elements into another crystal's structure, and relaxing or resizing it with learned potentials"}, "ground_state": {"method": "r²SCAN", "program": "dft", "energy_above_hull_meV_per_atom": 9, "magnetic_order": "antiferromagnetic"}, "notes_on_the_results": {"notes": ["The magnetic cell is twice as large as the crystal's primitive cell. That folds the bands, so the next band can be the same one, brought from another wavevector.", "The remaining notes are on the crystal's structure and ground state.", "Without a U, the gap in r²SCAN of a compound with moments on an open d shell can be several times too narrow."]}, "run_times": {"this_property": ["r²SCAN single point with band energies, 5 runs (20 atoms, 120 k-points, spin-polarised): from 65 s (bands at 71 k-points) to 3.0 min (bands at 320 k-points) on 16 vCPUs (AMD EPYC), summing to 10 min.", "BoltzTraP2, band interpolation and Boltzmann transport (20 atoms, 12 bands, 606 irreducible k-points): 7 s on 4 vCPUs (AMD EPYC).", "Together these used 2.8 vCPU-hours."]}}